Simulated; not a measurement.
{"property": "nucleation of a metal on a surface: a small cluster", "metal": "Ir", "atoms": 3, "substrate": "chlorinated monoclinic HfO₂(-111), with 2.3 terminal Cl and 6.9 bridging Cl per nm²", "series": ["Ir clusters on chlorinated monoclinic HfO₂(-111), with 2.3 terminal Cl and 6.9 bridging Cl per nm², by the number of atoms", "Clusters of 3 atoms on chlorinated monoclinic HfO₂(-111), with 2.3 terminal Cl and 6.9 bridging Cl per nm², by the metal", "Clusters of 3 Ir atoms, by the substrate"], "slab": "The slab was cut from the bulk crystal, with 3 trilayers, of which the lowest is held. Some of the top layer's O were each exchanged for two Cl, at places that were sought with the learned potential PET-MAD and ranked in r²SCAN+rVV10. Its back has the same ending, which is held too. Its cell has 120 atoms. Its Cl are crowded, as close as about 3 Å, so a metal that takes one off also releases strain.", "method": "Plane-wave PAW DFT, with a dipole correction, a 2×2 k-mesh and 0.03 eV of Gaussian smearing, from which the energies are extrapolated to none. r²SCAN+rVV10 (cutoff 570 eV) chose the structures. PBEsol (510 eV) and rev-vdW-DF2 (510 eV) relaxed those again wherever they give a value, with no wider search. All are on r²SCAN+rVV10's lattice. In the DFT code each final energy had a search for lower electronic states with collinear spins, which doesn't try every magnetic order. There is no spin–orbit, zero-point or thermal term, and no vibrations were calculated. The free atom is in each method's lowest state, which needn't be the real atom's.", "search": "The learned potentials PET-MAD-S v1.6.0 and PET-OMat-S v1.0.0 (with D3) and a third one relaxed 530 random, grown and altered starts, and any that split or came within 4.3 Å of its periodic image was dropped. r²SCAN+rVV10 at 450 eV on a 1×1 k-mesh shifted off Γ began to relax 9 of their low structures, and went on with 1, of which 1 had the full settings. A potential also chose some of the relaxations' steps, but every structure here ends on DFT's own forces (at most 0.06 eV/Å, or 0.08 in the other relaxed methods).", "definitions": "On the learned potentials most of this metal's clusters break bonds of this surface, so flat and heaped ones aren't compared. The energies are of the lowest structure that was met by relaxing clusters onto the surface, and include any reaction, so the binding against free atoms is only a lower bound. A positive binding is a gain.", "known_errors": "This method missed our own marks against measurements. In r²SCAN+rVV10, dimers' binding on metals had a median error of 47% (0.09 eV; always guessing the measured median gives 34%), too strong in 6 of 14, with the right sign in 10 of 11 changes over 0.1 eV. Lone atoms' binding, nearly all on metals, had a median error of 26% (0.53 eV; always guessing the measured median gives 15%), too strong in 21 of 26, with the right sign in 48 of 62 changes over 0.1 eV. Whether the flat cluster of six is the lower gave the observed wetting in 50 of 59 pairs, and wrongly said 'wets' in 9 and 'does not wet' in 0, while guessing that metals alone are wetted gets 50. No nitride, silica or passivated face was among these. A search of twice the effort from another seed, on 5 random pairs of this sort, ended over 0.1 eV lower for 3 of 10 structures and as much higher for 1 (by at most 0.6 eV, or 4% of that one's binding against free atoms).", "doubts": ["Some of these results are doubtful; see the notes after them."], "energies_eV": {"energy per atom over the bulk metal": {"r²SCAN+rVV10": 2.35, "PBEsol": 2.26, "rev-vdW-DF2": 2.25}, "binding per atom, against free atoms": {"r²SCAN+rVV10": 5.23, "PBEsol": 6.11, "rev-vdW-DF2": 5.46}}, "structures_in_r²SCAN+rVV10": {"surface_cell_ang": [[11.87, 0.0], [-4.94, 11.03]], "lowest": {"shape": "planar", "distances_between_neighbours_ang": [2.48, 2.51, 2.62], "each_atom's_nearest_in_the_slab_ang": ["Cl 2.39, Cl 2.60, Hf 2.66", "Cl 2.32, Cl 2.41", "O 2.11, Cl 2.28, Cl 2.32"], "heights_over_the_clean_slab's_highest_atom_but_H_ang": [-0.63, -0.45, -0.22], "slab_bonds_parted": {"Cl–Hf": 6}, "largest_move_of_a_slab_atom_but_H_ang": 3.63, "bader_charge_e": -0.19, "atoms'_Hirshfeld_moments_muB": [0.4, 0.1, 0.3], "moment_of_the_cell_muB": 1.0, "highest_filled_and_lowest_empty_level_on_the_mesh_from_the_vacuum_eV": [-6.07, -5.4], "binding_within_the_cluster_lifted_off_and_frozen_eV": 7.4, "binding_of_that_frozen_cluster_to_the_slab_eV": 8.28, "distance_to_its_periodic_image_ang": 9.5, "atoms_from_its_middle_ang": ["Ir -1.41 -0.46 -0.20", "Ir 0.40 1.43 -0.02", "Ir 1.01 -0.97 0.21"], "nearest_slab_atoms_ang": ["O 2.18 -0.56 -1.50", "Cl -0.33 -1.23 2.04", "Cl 2.45 1.96 0.92", "Cl 2.82 -2.29 0.78", "Cl -3.10 1.04 0.58", "Cl -0.57 3.64 -0.12", "Hf 0.19 -0.10 -2.29", "Hf -2.81 1.19 -2.02", "Hf -3.10 -2.23 -1.77", "Hf 0.47 3.17 -2.43", "Cl -1.45 -3.44 -0.27", "O -4.00 -0.43 -1.74", "Hf 3.04 1.32 -1.51", "O -0.97 1.71 -2.73", "Hf 2.71 -2.47 -1.95", "O 2.43 3.18 -1.84", "O 0.69 -2.11 -2.81", "O 1.50 1.34 -3.08"]}}, "lone_adatom": {"in_r²SCAN+rVV10": {"each_atom's_nearest_in_the_slab_ang": ["O 2.15, Cl 2.18"], "heights_over_the_clean_slab's_highest_atom_but_H_ang": [-0.42], "slab_bonds_parted": {"Cl–Hf": 2}, "largest_move_of_a_slab_atom_but_H_ang": 1.8, "bader_charge_e": -0.02, "atoms'_Hirshfeld_moments_muB": [0.6], "moment_of_the_cell_muB": 1.0, "highest_filled_and_lowest_empty_level_on_the_mesh_from_the_vacuum_eV": [-6.36, -4.99]}}, "free_atom's_unpaired_electrons": {"r²SCAN+rVV10": 3.0, "PBEsol": 3.0, "rev-vdW-DF2": 3.0, "HSE06+D3(BJ)": 3.0}, "bulk_metal_cohesive_energy_eV": {"r²SCAN+rVV10": 7.58, "PBEsol": 8.38, "rev-vdW-DF2": 7.71}, "clean_slab_in_r²SCAN+rVV10": {"band_edges_from_the_vacuum_on_a_2x2_mesh_through_Gamma_eV": [-7.85, -4.4]}, "other_runs": "Those of the lone adatom, the clean slab and the other references are in this pair's record of two atoms, and each smaller cluster's in its own.", "notes_on_the_results": {"doubts": ["Under the lowest cluster of 2, a slab atom over 4.5 Å away moved by 1.0 Å, so its energy may include a change of the surface itself.", "An atom of the lowest cluster lies 0.6 Å below the slab's highest atom but H, and so in the surface or a hollow of it.", "Where a surface reacts, a wider search often finds a lower lone adatom, and this one has had none. So no binding of a lone adatom, or against one, is given.", "On the learned potentials, bonds of the slab parted under 88% of the clusters of four that were let down on it. Such structures are many, so a lower one may well have been missed, for the lone adatom too."]}, "run_times": ["relaxations with a learned potential, and not DFT, 2 runs (123 atoms): 18 to 22 s each on one shared H100.", "search for a cluster's structures on the learned potential PET-MAD-S v1.6.0 (123 atoms): 1,892 s on 8 vCPUs (AMD EPYC).", "search for a cluster's structures on the learned potential PET-OMat-S v1.0.0 (123 atoms): 1,609 s on 8 vCPUs (AMD EPYC).", "r²SCAN+rVV10 points of a first look at a cluster, in the DFT code, 6 runs (123 atoms): 453 to 1,053 s each on 8 vCPUs (AMD EPYC 9755, Intel Xeon).", "r²SCAN+rVV10 points of a first look at a cluster (first steps chosen on PET-MAD-S v1.6.0, corrected to them), in the DFT code, 2 runs (123 atoms): 626 to 1,219 s each on 8 vCPUs (AMD EPYC 9755, Intel Xeon).", "r²SCAN+rVV10 points of a first look at a cluster (first steps chosen on PET-OMat-S v1.0.0, corrected to them), in the DFT code (123 atoms): 488 s on 8 vCPUs (Intel Xeon).", "r²SCAN+rVV10 points that relax a cluster (first steps chosen on PET-OMat-S v1.0.0, corrected to them), in the DFT code (123 atoms): 1,007 s on 8 vCPUs (AMD EPYC 9755).", "r²SCAN+rVV10 points that relax a cluster, with the search for lower states (first steps chosen on PET-OMat-S v1.0.0, corrected to them), in the DFT code (123 atoms): 1,407 s on 16 vCPUs (Intel Xeon 6975P-C).", "PBEsol points that relax a cluster, with the search for lower states (first steps chosen on PET-OMat-S v1.0.0, corrected to them), in the DFT code (123 atoms): 935 s on 16 vCPUs (AMD EPYC).", "rev-vdW-DF2 points that relax a cluster, with the search for lower states (first steps chosen on PET-OMat-S v1.0.0, corrected to them), in the DFT code (123 atoms): 1,207 s on 16 vCPUs (Intel Xeon).", "r²SCAN+rVV10 single points of a cluster lifted off its slab, with the search for lower states, in the DFT code (3 atoms): 592 s on 8 vCPUs (Intel Xeon)."]}